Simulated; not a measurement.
{"property": "how strain changes a point defect's energies", "host": "zinc-blende GaP", "formula": "GaP", "defect": "Li on a site of Ga", "symbol": "Li_Ga", "method": "Plane-wave PAW DFT, in a supercell of 256 sites with one k-point away from Γ, Gaussian smearing of 0.01 eV and no symmetry, at 0 K and without vibrations, dispersion or spin–orbit coupling. Each charge starts from its own lowest site, structure and spin, which a search of many sites, rebonded shapes and random moves had found in r²SCAN and HSE06, without strain. HSE06 relaxed the atoms to 0.005 eV/Å without strain, and to 0.01 at each strain of the series. DD-r²SCAN and r²SCAN each moved the atoms again, without strain. Each method has its own lattice and elastic constants, and its cutoff's middle is 390 eV in HSE06, 450 eV in DD-r²SCAN and 450 eV in r²SCAN. DD-r²SCAN is a dielectric-dependent global hybrid on r²SCAN, whose 10.7% of exact exchange is the inverse of r²SCAN's optical permittivity. G₀W₀ gives only the slope of the host's gap, on r²SCAN's orbitals and lattice and among 6×6×6 k-points. Each relaxed cell was searched for lower electronic states, with an open shell's net spin held. A strained one starts from the unstrained structure and magnetic order, so another form may come lower under strain. Dipoles come from the stress less the perfect supercell's, averaged over the defect's own symmetry. Charged formation energies have Kumagai and Oba's correction, with r²SCAN's static permittivity and its slope in the strain. Their dipoles take the band edge's own slope, in place of the program's estimated offset.", "known_error": "Against measurements, and as a share of their mean size, HSE06 missed the volumes of 12 dopants in Si, Ge, GaAs and diamond by 20% on average, the pressure shifts of 16 levels in Si, Ge, GaAs and InP by 19%, and the traceless dipoles of 6 defects in Si and diamond by 26%, with every clear sign right. Most of those levels' shifts are largely the band's own. No other host was checked, and so no oxide or nitride.", "definitions": "Strain and stress are positive in tension. The conventional cell's a lies along x and its b in the plane of x and y, and tensors are listed as xx, yy, zz, yz, xz and xy. The elastic dipole is minus the formation energy's slope in the strain, with the atoms' chemical potentials fixed. The relaxation volume is that energy's slope in the pressure, where 1 Å³ is 6.24 meV/GPa. It's the crystal's change of volume at a fixed number of sites. An atom's listed neighbours are only its nearest, and may leave out bonds that are over about a tenth longer. A charged defect's values depend on where its electrons go, and have the Fermi level tied to the valence band's top unless they name the conduction band. Where a strain splits either edge, dipoles and slopes take its mean, while the series takes the highest valence state and the lowest conduction one. Under biaxial strain the crystal is a film on the named plane with a free face, and under uniaxial stress a bar along the named direction with free sides, both by linear elasticity. Slopes are for the printed orientation under each equivalent plane or direction. The series takes at each sign the one that lowers the energy most, as if the defect could turn. Each charge is oriented and turned by itself, so the difference of two charges' printed slopes needn't be a level's.", "notes": [], "host_crystal": {"space_group": "F-43m", "a_b_c_Å": {"HSE06": [5.465, 5.465, 5.465], "DD-r²SCAN": [5.444, 5.444, 5.444], "r²SCAN": [5.452, 5.452, 5.452]}, "volume_per_atom_Å3": {"HSE06": 20.4, "DD-r²SCAN": 20.17, "r²SCAN": 20.26}, "bulk_modulus_GPa": {"HSE06": 88, "DD-r²SCAN": 91, "r²SCAN": 88}, "elastic_constants_in_HSE06_GPa": {"C11": 142, "C12": 61, "C44": 72}, "band_gap_eV": {"HSE06": 2.27, "DD-r²SCAN": 2.35, "r²SCAN": 1.85}, "gap_under_pressure_meV_per_GPa": {"HSE06": -20.1, "DD-r²SCAN": -17.8, "r²SCAN": -19.1, "G₀W₀": -13.3}, "dipole_to_add_per_unit_charge_for_the_conduction_band_in_HSE06_eV": [-1.8, -1.8, -1.8, 0.0, 0.0, 0.0]}, "states": [{"charge": -1, "net_spin_μB": 1, "structure_in_HSE06": {"point_group_within_0.04_Å": "3m", "in_words": "One Li has 3 P at 2.35 Å and 1 P at 2.58 Å, and lies on a site of Ga, which in the perfect crystal has 4 neighbours at a mean 2.37 Å. The largest moments, in μB, are 0.46 on P.", "nearest_atoms_Å": ["Li 0.00 0.00 0.00", "P -1.32 -1.42 -1.32", "P 1.42 1.32 -1.32", "P -1.32 1.32 1.41", "P 1.49 -1.49 1.49"]}, "Bader_charges_and_volumes_in_HSE06": "Li +0.84 e and 3.4 Å³; the perfect host's Ga +0.97 e and 14.6 Å³; the perfect host's P -0.97 e and 26.2 Å³", "elastic_dipole_eV": {"HSE06": [0.7, 0.7, 0.7, 1.9, -1.9, 1.9], "DD-r²SCAN": [0.8, 0.8, 0.8, 2.0, -2.0, 2.0], "r²SCAN": [0.3, 0.3, 0.3, 2.1, -2.1, 2.1]}, "relaxation_volume_Å3": {"HSE06": 1.2, "DD-r²SCAN": 1.3, "r²SCAN": 0.5}, "relaxation_volume_with_the_Fermi_level_at_the_conduction_band_Å3": {"HSE06": 4.4, "DD-r²SCAN": 4.2, "r²SCAN": 3.5}, "slopes_of_the_formation_energy": {"meV_per_%_of_biaxial_strain": {"(0 0 1), (0 1 0), (1 0 0)": {"HSE06": -8, "DD-r²SCAN": -9, "r²SCAN": -3}}, "meV_per_%_of_strain_under_uniaxial_stress": {"[1 1 0], [1 0 -1], [0 1 1]": {"HSE06": -23, "DD-r²SCAN": -25, "r²SCAN": -23}, "[1 -1 0], [0 1 -1], [1 0 1]": {"HSE06": 16, "DD-r²SCAN": 16, "r²SCAN": 20}}}}, {"charge": -2, "net_spin_μB": 0, "structure_in_HSE06": {"point_group_within_0.04_Å": "-43m", "in_words": "One Li has 4 P at 2.36 Å, and lies on a site of Ga, which in the perfect crystal has 4 neighbours at a mean 2.37 Å.", "nearest_atoms_Å": ["Li 0.00 0.00 0.00", "P -1.36 -1.36 -1.36", "P 1.36 1.36 -1.36", "P 1.36 -1.36 1.36", "P -1.36 1.36 1.36"]}, "Bader_charges_and_volumes_in_HSE06": "Li +0.84 e and 3.3 Å³", "elastic_dipole_eV": {"HSE06": [-0.1, -0.1, -0.1, 0.0, 0.0, 0.0], "DD-r²SCAN": [0.2, 0.2, 0.2, 0.0, 0.0, 0.0], "r²SCAN": [0.0, 0.0, 0.0, 0.0, 0.0, 0.0]}, "relaxation_volume_Å3": {"HSE06": -0.1, "DD-r²SCAN": 0.4, "r²SCAN": 0.1}, "relaxation_volume_with_the_Fermi_level_at_the_conduction_band_Å3": {"HSE06": 6.3, "DD-r²SCAN": 6.1, "r²SCAN": 6.2}, "slopes_of_the_formation_energy": {"meV_per_%_of_biaxial_strain": {"(0 0 1), (0 1 0), (1 0 0)": {"HSE06": 1, "DD-r²SCAN": -3, "r²SCAN": 0}}, "meV_per_%_of_strain_under_uniaxial_stress": {"[1 1 0], [1 -1 0], [1 0 -1], [0 1 1], [0 1 -1], [1 0 1]": {"HSE06": 0, "DD-r²SCAN": -1, "r²SCAN": 0}}}}], "levels": [{"transition": "(-1/-2)", "above_the_valence_band_eV": {"HSE06": 0.43, "DD-r²SCAN": 0.48, "r²SCAN": 0.3}, "growth_of_its_distance_from_the_valence_band_meV_per_GPa": {"HSE06": -8, "DD-r²SCAN": -6, "r²SCAN": -2}, "growth_of_its_distance_from_the_conduction_band_meV_per_GPa": {"HSE06": -12, "DD-r²SCAN": -12, "r²SCAN": -17}}], "agreement_of_the_methods": "Each of the defect's volumes and slopes has 3 methods. Of the 8 that aren't close to zero, they agree on every sign, and their range is a median 26% of the largest size. They agree on the order of the charges' volumes.", "series_in_HSE06": {"hydrostatic_pressure": {"volume_change_%": [-1.5, 0.0, 1.5], "pressure_GPa": [1.36, 0.0, -1.27], "band_gap_eV": [2.246, 2.271, 2.295], "charge_-1": {"change_in_formation_energy_meV": [8, 0, -16], "mean_distance_from_Li_to_its_4_nearest_P_Å": [2.379, 2.404, 2.431]}, "charge_-2": {"change_in_formation_energy_meV": [-3, 0, -4], "mean_distance_from_Li_to_its_4_nearest_P_Å": [2.335, 2.357, 2.38]}, "(-1/-2)_above_the_valence_band_eV": [0.419, 0.43, 0.442]}, "biaxial_strain_on_(0 0 1)_unless_another_is_named": {"strain_%": [-2.0, -1.0, 0.0, 1.0, 2.0], "stress_GPa": [-3.21, -1.55, 0.0, 1.46, 2.82], "volume_change_per_unit_strain": 1.14, "band_gap_eV": [2.046, 2.16, 2.271, 2.114, 1.959], "rise_of_the_valence_top_beyond_its_mean_slope_meV": [81, 38, 0, 71, 139], "what_spin–orbit_coupling_would_add_to_that_rise_meV": [0, 0, 0, -18, -24], "charge_-1": {"change_in_formation_energy_meV": [-131, -44, 0, -91, -197], "mean_distance_from_Li_to_its_4_nearest_P_Å": [2.351, 2.382, 2.404, 2.423, 2.439]}, "charge_-2": {"change_in_formation_energy_meV": [-185, -82, 0, -147, -297], "mean_distance_from_Li_to_its_4_nearest_P_Å": [2.326, 2.341, 2.357, 2.374, 2.391]}, "(-1/-2)_above_the_valence_band_eV": [0.376, 0.391, 0.43, 0.374, 0.33]}, "uniaxial_stress_along_[1 1 0]_unless_another_is_named": {"strain_%": [-1.0, 0.0, 1.0], "stress_GPa": [-1.5, 0.0, 1.44], "volume_change_per_unit_strain": 0.56, "band_gap_eV": [2.175, 2.271, 2.183], "rise_of_the_valence_top_beyond_its_mean_slope_meV": [60, 0, 34], "what_spin–orbit_coupling_would_add_to_that_rise_meV": [-17, 0, -6], "charge_-1": {"direction": ["[1 -1 0]", null, "[1 1 0]"], "change_in_formation_energy_meV": [-86, 0, -60], "mean_distance_from_Li_to_its_4_nearest_P_Å": [2.39, 2.404, 2.413]}, "charge_-2": {"change_in_formation_energy_meV": [-123, 0, -71], "mean_distance_from_Li_to_its_4_nearest_P_Å": [2.35, 2.357, 2.365]}, "(-1/-2)_above_the_valence_band_eV": [0.393, 0.43, 0.419]}}, "run_times": ["HSE06 relaxation and search for lower states of the perfect supercell, in the DFT code (256 atoms): 56 s on one H200.", "HSE06 relaxation and search for lower states, in the DFT code, 2 runs (256 atoms): 55 to 57 s each on one H200.", "HSE06 relaxations and searches for lower states under strain of the perfect supercell, in the DFT code, 3 runs (256 atoms): 96 to 100 s each on one H200.", "HSE06 relaxations and searches for lower states under strain of the perfect supercell, in the DFT code (256 atoms): 179 s on one H100.", "HSE06 relaxations and searches for lower states under strain, in the DFT code, 2 runs (256 atoms): 376 to 443 s each on one H200.", "DD-r²SCAN relaxation and search for lower states of the perfect supercell, in the DFT code (256 atoms): 72 s on one H100.", "DD-r²SCAN relaxation and search for lower states, in the DFT code, 2 runs (256 atoms): 72 to 78 s each on one H200.", "r²SCAN relaxation and search for lower states of the perfect supercell, in the DFT code (256 atoms): 176 s on 32 vCPUs (AMD EPYC).", "r²SCAN relaxation and search for lower states, in the DFT code, 2 runs (256 atoms): 130 to 393 s each on 32 vCPUs (AMD EPYC, Intel Xeon)."]}